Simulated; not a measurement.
{"subject": "Diffusion of H as an interstitial along the coincidence interface of RuAl(110) with O-terminated α-quartz SiO2(0001)", "series": ["Interstitials diffusing along the coincidence interface of RuAl(110) with O-terminated α-quartz SiO2(0001), in which the moving element changes", "Diffusion of H as an interstitial along interfaces of RuAl (CsCl type), in which the liner or cap changes"], "method": "Plane-wave PAW r²SCAN, at a cutoff of 540 eV, with no spin–orbit coupling, zero-point energy, tunnelling or entropy. The periodic cell has 234 sites and one defect, 8.4 Å from its images. Its size is fixed, as are the atoms at its second interface, 13.8 Å away through the RuAl and 10.7 Å on the other side. The perfect crystal's cell has 128 sites, and meshes that are about as dense. A learned potential proposed the defect's forms and the hops between them, some of several atoms at once, from 4.5 Å into the RuAl, where heights are negative, to 1.0 Å beyond the interface. The guest wasn't tried on the sites of the SiO2 or inside that, where it may lie lower. An optimiser of ours then relaxed on r²SCAN's forces the forms that might be lowest, and the forms and saddles of the lowest routes, aiming at 0.03 eV/Å, on 3 k-points and with a Gaussian smearing of 0.25 eV. Those runs had no spin. Hops in which atoms pass from site to site in a ring round the cell, or that take an antisite about half its width from the rest of the defect, were left out. Each relaxed hop was traced from end to end, in steps that move no atom by more than about 0.7 Å, so a short one may have no points but its ends and its top. No frequencies were calculated. Each energy is a single point on 19 k-points, with a search for lower electronic states, extrapolated from a smearing of 0.15 eV. There the program solves a few k-points and interpolates to the rest, and the search's trials take a coarser mesh. The other methods are such single points on r²SCAN's deciding structures, on 19 k-points, scaled to their own volume of RuAl: PBEsol (510 eV, lengths × 0.9975) and RPBE (510 eV, lengths × 1.0131). Lengths, charges and moments are r²SCAN's. A route is a chain of hops that carries H on without end, at least partly along the named direction, and its migration barrier is its highest point over that defect's lowest form. Each migration barrier counts from the lowest state in its own cell, so where the interface binds the mover it can have a higher one than the crystal and still carry more.", "known_errors": "In random cases without a gap, a second search, twice as hard and on another potential, changed the easiest direction's value by 0.03 eV on average (2% of the mean value), and by over 0.1 eV in 4 of 32, and the other direction's by 0.02 eV on average (1% of the mean value), and by over 0.1 eV in 3 of 32. In tests, mostly of metals' grain boundaries, a new search in a cell of about twice the area changed the easiest direction's value by 0.15 eV on average (8% of the mean value), and by over 0.1 eV in 7 of 12, and the other direction's by 0.13 eV on average (6% of the mean value), and by over 0.1 eV in 3 of 11. One ordered boundary or interface at 0 K isn't a real one, which is more disordered and has many routes.", "lab_check": "This sort missed its lab check, of activation energies along wires' interfaces. Differences between liners or caps were off by 0.39 eV, or 128% of their measured size. Real liners and caps are often amorphous, and ours are crystals.", "clean_interface": {"method": "r²SCAN", "surface_cells_of_wire_and_partner": [10, 6], "angle_between_their_shortest_lattice_vectors_deg": 0.0, "wire_strain_percent": 0, "partner_principal_strains_percent": [1.1, -1.0], "wire_thickness_A": 13.8, "partner_thickness_A": 10.7, "wire_atoms_in_a_full_layer": 20, "wire_atoms_added_at_the_interface": 12, "wires_outer_layers": [{"atoms": 12, "spacing_from_the_partners_first_layer_A": 1.12}], "pairs_across_the_interface": {"Al-O": {"shortest_A": 1.73, "within_2.24_A": {"pairs_per_nm2": 15.1, "mean_A": 1.89}}, "Al-Si": {"shortest_A": 2.64, "within_2.78_A": {"pairs_per_nm2": 0.8, "mean_A": 2.64}}, "Ru-O": {"shortest_A": 2.17, "within_2.54_A": {"pairs_per_nm2": 1.6, "mean_A": 2.18}}, "Ru-Si": {"shortest_A": 3.04, "within_3.08_A": {"pairs_per_nm2": 0.8, "mean_A": 3.04}}}, "work_of_separation_J_m2": 6.27, "parted_face": "The faces keep the interface's own arrangement or number of atoms, so they aren't both perfect.", "work_of_adhesion_against_a_perfect_face_J_m2": 5.44, "work_of_parting_one_layer_within_the_wire_J_m2": 3.55, "bonds_that_the_partners_bare_face_formed_A": {"O-O": [1.61, 1.61, 1.61, 1.61, 1.61, 1.62]}, "partner": "Every layer of it has distorted, by 0.17 to 1.03 Å.", "doubts": ["Some of these results are doubtful; see the notes after them."], "found_by": "learned potentials' searches over translations and the number of the wire's formula units, with the lowest forms relaxed in r²SCAN. The orientation and termination were chosen, and the interface was kept sharp.", "antisites": "The clean interface already has Ru on sites of the crystal's Al (2.4 to 2.6 Å from the plane). Sites here are named by their atoms in the clean cell. So a guest or vacancy in such an atom's place is really on the other sublattice, and its binding includes that antisite's removal, while the other element in its place restores the crystal's order.", "notes_on_the_results": {"doubts": ["It has an electronic state 0.10 eV a cell below the one in which it was relaxed."]}}, "doubts": ["Some of these results are doubtful; see the notes after them."], "in_the_perfect_crystal": [{"defect": "H as an interstitial", "searched": {"PET-MAD": {"starts": 19, "forms": 1, "paths": 26}, "r²SCAN": {"forms": 1, "paths": 1, "further_tops_looked_at": 5}}, "forms": [{"form": "A", "H": {"neighbours_A": {"Ru": [1.67, 1.67], "Al": [1.84, 1.84]}, "next_atom_beyond_those_A": 2.61, "Voronoi_volume_A3": 7.5, "Bader_charge_e": -0.55}, "over_the_lowest_form_eV": {"r²SCAN": 0.0}}], "main_hops": [{"hop": 1, "between_forms": ["A", "A"], "atoms_that_move_A": [["H", 2.98]], "H_at_the_top": {"neighbours_A": {"Ru": [1.68, 2.09, 2.1], "Al": [1.77, 1.77]}, "next_atom_beyond_those_A": 2.53, "Voronoi_volume_A3": 7.5, "Bader_charge_e": -0.6}, "top_over_its_two_ends_eV": {"r²SCAN": [0.19, 0.19]}, "top_over_the_lowest_form_eV": {"r²SCAN": 0.19}}], "lowest_route_in_any_direction": {"hops_in_a_repeat": 1, "repeat_A": 2.98, "highest_hop": 1, "migration_barrier_eV": {"r²SCAN": 0.19, "PBEsol": 0.19, "RPBE": 0.19}}}], "at_the_interface": [{"defect": "H as an interstitial", "searched": {"PET-MAD": {"starts": 224, "paths": 336}, "r²SCAN": {"paths": 17, "further_tops_looked_at": 32}}, "main_hops": [{"hop": 1, "between_forms": ["K", "C"], "atoms_that_move_A": [["H", 2.19]], "H_at_the_top": {"height_A": -1.56, "neighbours_A": {"Ru": [1.68, 2.17], "Al": [1.79, 1.87]}, "next_atom_beyond_those_A": 2.56, "Voronoi_volume_A3": 11.4, "Bader_charge_e": -0.58, "moment_muB": 0.0}, "top_over_its_two_ends_eV": {"r²SCAN": [0.05, 0.71]}, "top_over_the_lowest_form_eV": {"r²SCAN": 0.88}}, {"hop": 2, "between_forms": ["K", "G"], "atoms_that_move_A": [["H", 2.3]], "H_at_the_top": {"height_A": -1.54, "neighbours_A": {"Ru": [1.67], "Al": [1.79, 1.86]}, "next_atom_beyond_those_A": 2.22, "Voronoi_volume_A3": 11.8, "Bader_charge_e": -0.56, "moment_muB": -0.0}, "top_over_its_two_ends_eV": {"r²SCAN": [0.07, 0.5]}, "top_over_the_lowest_form_eV": {"r²SCAN": 0.9}}, {"hop": 3, "between_forms": ["J", "C"], "atoms_that_move_A": [["H", 3.78]], "H_at_the_top": {"height_A": -1.88, "neighbours_A": {"Ru": [1.78], "Al": [1.88]}, "next_atom_beyond_those_A": 2.08, "Voronoi_volume_A3": 10.5, "Bader_charge_e": -0.39, "moment_muB": 0.0}, "top_over_its_two_ends_eV": {"r²SCAN": [0.18, 0.81]}, "top_over_the_lowest_form_eV": {"r²SCAN": 0.98}}, {"hop": 4, "between_forms": ["H", "E"], "atoms_that_move_A": [["H", 3.31], ["O", 0.88]], "H_at_the_top": {"height_A": -1.52, "neighbours_A": {"Ru": [1.67], "Al": [1.8, 1.88]}, "next_atom_beyond_those_A": 2.27, "Voronoi_volume_A3": 11.6, "Bader_charge_e": -0.56, "moment_muB": -0.0}, "top_over_its_two_ends_eV": {"r²SCAN": [0.52, 0.73]}, "top_over_the_lowest_form_eV": {"r²SCAN": 1.02}}, {"hop": 5, "between_forms": ["M", "D"], "atoms_that_move_A": [["H", 2.73]], "H_at_the_top": {"height_A": -0.89, "neighbours_A": {"Ru": [1.67], "Al": [1.96]}, "next_atom_beyond_those_A": 2.27, "Voronoi_volume_A3": 11.6, "Bader_charge_e": -0.45, "moment_muB": 0.0}, "top_over_its_two_ends_eV": {"r²SCAN": [0.22, 0.8]}, "top_over_the_lowest_form_eV": {"r²SCAN": 1.08}}, {"hop": 6, "between_forms": ["L", "F"], "atoms_that_move_A": [["H", 2.98], ["Al", 0.8]], "H_at_the_top": {"height_A": -0.72, "neighbours_A": {"Ru": [1.64]}, "next_atom_beyond_those_A": 2.06, "Voronoi_volume_A3": 11.6, "Bader_charge_e": -0.35, "moment_muB": -0.0}, "top_over_its_two_ends_eV": {"r²SCAN": [0.25, 0.71]}, "top_over_the_lowest_form_eV": {"r²SCAN": 1.09}}, {"hop": 7, "between_forms": ["I", "L"], "atoms_that_move_A": [["H", 2.78]], "H_at_the_top": {"height_A": -1.63, "neighbours_A": {"Ru": [1.67, 1.79], "Al": [1.82]}, "next_atom_beyond_those_A": 2.23, "Voronoi_volume_A3": 9.9, "Bader_charge_e": -0.37, "moment_muB": -0.0}, "top_over_its_two_ends_eV": {"r²SCAN": [0.57, 0.29]}, "top_over_the_lowest_form_eV": {"r²SCAN": 1.13}}, {"hop": 8, "between_forms": ["M", "C"], "atoms_that_move_A": [["H", 3.62]], "H_at_the_top": {"height_A": -1.03, "neighbours_A": {"Ru": [1.63], "Al": [1.84]}, "next_atom_beyond_those_A": 2.08, "Voronoi_volume_A3": 10.8, "Bader_charge_e": -0.43, "moment_muB": -0.0}, "top_over_its_two_ends_eV": {"r²SCAN": [0.36, 1.06]}, "top_over_the_lowest_form_eV": {"r²SCAN": 1.23}}], "lowest_route_along_[001]": {"hops_in_a_repeat": 11, "repeat_A": {"[001]": 14.91, "[1-10]": 8.44}, "highest_hop": 8, "migration_barrier_eV": {"r²SCAN": 1.23, "PBEsol": 1.16, "RPBE": 1.07}}, "lowest_route_along_[1-10]": {"hops_in_a_repeat": 11, "repeat_A": {"[001]": 0.0, "[1-10]": 8.44}, "highest_hop": 4, "migration_barrier_eV": {"r²SCAN": 1.02, "PBEsol": 0.89, "RPBE": 0.92}}}], "result": {"in the perfect crystal": {"migration_barrier_eV": {"r²SCAN": 0.19, "PBEsol": 0.19, "RPBE": 0.19}}, "along [001]": {"migration_barrier_eV": {"r²SCAN": 1.23, "PBEsol": 1.16, "RPBE": 1.07}}, "along [1-10]": {"migration_barrier_eV": {"r²SCAN": 1.02, "PBEsol": 0.89, "RPBE": 0.92}}, "segregation_energy_eV_negative_if_bound": {"r²SCAN": -1.17, "PBEsol": -1.02, "RPBE": -1.05}, "easiest_top_over_the_lowest_state_in_the_perfect_crystal_eV": {"r²SCAN": -0.15, "PBEsol": -0.12, "RPBE": -0.13}, "easiest_direction_less_the_perfect_crystal_eV": {"r²SCAN": 0.83, "PBEsol": 0.71, "RPBE": 0.73}, "with_the_segregation_energy_counted": {"about": "That difference plus the segregation energy is the change in the activation energy of the flux that this defect carries, while it's dilute and in equilibrium with the perfect crystal. A strongly bound one soon fills its sites, and then gains less. Another defect may carry more.", "easiest_direction_less_the_perfect_crystal_eV": {"r²SCAN": -0.34, "PBEsol": -0.31, "RPBE": -0.32}, "agreement": "The methods agree on the sign. In r²SCAN, PBEsol and RPBE that flux has a lower activation energy along the interface. They span 0.03 eV, or 9% of the largest."}, "log10_rates": {"about": "The common logarithm of (kT/h) exp(−E/kT), per second, with that migration barrier as E. The prefactor is assumed, and entropies and correlation are left out, so it may be off by a few powers of ten. It's for a defect that is already there.", "at_100_C": {"perfect crystal": {"r²SCAN": 10.3, "PBEsol": 10.3, "RPBE": 10.3, "spread": 0.0}}, "at_400_C": {"perfect crystal": {"r²SCAN": 11.7, "PBEsol": 11.7, "RPBE": 11.7, "spread": 0.0}}}}, "structures": {"of": "H as an interstitial, at the interface, relaxed in r²SCAN", "cell_A": [[0.0, 8.4365, 0.0], [-14.9137, 0.0, 0.0], [-0.4803, -0.4658, 24.4985]], "interface_at_z_A": 12.25, "symbols": "Ru Al Ru Al Ru Al Ru Al Ru Al Ru Al Ru Al Ru Al Ru Al Ru Al Si Si Si Si Si Si O O O O O O O O O O O O Ru Al Ru Al Ru Al Ru Al Ru Al Ru Al Ru Al Ru Al Ru Al Ru Al Ru Al Ru Al Ru Al Ru Al Ru Al Ru Al Ru Al Ru Al Ru Al Ru Al Ru Al Ru Al Ru Al Ru Al Ru Al Ru Al Ru Al Ru Al Ru Al Ru Al Ru Al Ru Al Ru Al Ru Al Ru Al Ru Al Ru Al Ru Al Ru Al Ru Al Ru Al Ru Al Ru Al Ru Al Ru Al Ru Al Ru Al Ru Al Ru Al Ru Al O O O O O O O O O O O O Si Si Si Si Si Si O O O O O O O O O O O O Si Si Si Si Si Si O O O O O O O O O O O O Si Si Si Si Si Si O O O O O O O O O O O O Si Si Si Si Si Si O O O O O O O O O O O O Ru Ru Ru Al Al Al Al Al Ru Ru Al Ru H", "lowest_form_A": [[2.06, -0.82, 23.58], [3.82, -7.45, 23.64], [2.19, -5.2, 23.88], [3.66, -2.78, 23.63], [5.43, -0.89, 23.56], [6.61, -6.88, 23.72], [4.87, -5.05, 23.5], [6.68, -3.21, 23.64], [8.08, -0.75, 23.67], [9.74, -7.26, 23.38], [8.36, -5.07, 23.51], [9.58, -2.79, 23.76], [11.22, -0.86, 23.61], [12.68, -7.21, 23.81], [11.17, -5.09, 23.8], [12.56, -3.02, 23.34], [14.09, -0.95, 23.8], [0.52, -7.18, 23.4], [14.11, -5.05, 23.71], [0.78, -3.08, 23.68], [0.29, -2.57, 21.15], [5.18, -2.75, 21.06], [10.23, -2.83, 21.06], [2.67, -6.99, 21.08], [7.71, -7.05, 21.05], [12.63, -6.87, 21.21], [1.59, -2.43, 22.08], [6.38, -2.33, 22.07], [11.56, -2.48, 21.91], [3.97, -6.7, 22.0], [8.97, -6.5, 21.9], [13.91, -6.81, 22.22], [4.13, -3.53, 22.04], [9.16, -3.43, 22.13], [14.15, -3.05, 22.34], [6.81, -7.83, 22.19], [11.47, -7.27, 22.32], [1.57, -7.72, 22.04], [2.67, -6.62, 1.05], [4.28, -4.57, 1.31], [2.7, -2.51, 1.18], [4.18, -0.39, 1.16], [5.66, -6.71, 1.18], [7.15, -4.6, 1.16], [5.67, -2.48, 1.14], [7.14, -0.38, 1.26], [8.68, -6.72, 1.1], [10.08, -4.57, 1.25], [8.62, -2.48, 1.18], [10.16, -0.39, 1.2], [11.58, -6.68, 1.19], [13.18, -4.62, 1.3], [11.68, -2.53, 1.11], [13.06, -0.34, 1.28], [14.67, -6.74, 1.2], [1.1, -4.54, 1.32], [14.58, -2.43, 1.14], [1.27, -0.38, 1.26], [2.7, -4.6, 3.34], [4.21, -2.5, 3.32], [2.72, -0.39, 3.31], [4.17, -6.7, 3.31], [5.71, -4.62, 3.34], [7.13, -2.48, 3.3], [5.66, -0.38, 3.31], [7.19, -6.73, 3.29], [8.63, -4.59, 3.29], [10.18, -2.5, 3.27], [8.66, -0.4, 3.32], [10.12, -6.7, 3.32], [11.63, -4.61, 3.32], [13.13, -2.49, 3.31], [11.62, -0.38, 3.31], [13.13, -6.72, 3.3], [14.62, -4.61, 3.37], [1.2, -2.49, 3.32], [14.63, -0.38, 3.3], [1.23, -6.72, 3.32], [2.71, -2.49, 5.47], [4.23, -0.39, 5.42], [2.7, -6.74, 5.45], [4.17, -4.61, 5.42], [5.69, -2.53, 5.47], [7.14, -0.39, 5.42], [5.69, -6.7, 5.45], [7.22, -4.61, 5.44], [8.67, -2.49, 5.39], [10.17, -0.38, 5.42], [8.66, -6.72, 5.43], [10.13, -4.61, 5.4], [11.66, -2.5, 5.41], [13.14, -0.38, 5.4], [11.64, -6.71, 5.42], [13.12, -4.61, 5.43], [14.62, -2.5, 5.42], [1.2, -0.4, 5.38], [14.64, -6.72, 5.44], [1.25, -4.61, 5.46], [2.66, -0.42, 7.55], [4.17, -6.74, 7.52], [2.8, -4.63, 7.68], [4.22, -2.51, 7.56], [5.61, -0.4, 7.65], [7.2, -6.75, 7.53], [5.73, -4.62, 7.59], [7.23, -2.47, 7.5], [8.67, -0.38, 7.5], [10.18, -6.72, 7.55], [8.64, -4.62, 7.6], [10.18, -2.48, 7.44], [11.7, -0.38, 7.52], [13.12, -6.72, 7.53], [11.6, -4.61, 7.52], [13.13, -2.49, 7.57], [14.7, -0.4, 7.53], [1.22, -6.69, 7.54], [14.62, -4.61, 7.51], [1.18, -2.55, 7.51], [2.68, -6.68, 9.81], [4.44, -6.6, 11.98], [2.64, -2.6, 9.64], [4.12, -2.52, 11.63], [5.66, -6.79, 9.6], [7.12, -6.58, 11.55], [5.82, -2.43, 9.65], [11.6, -0.52, 11.7], [8.7, -6.68, 9.74], [10.24, -4.7, 9.65], [7.08, -4.58, 9.7], [10.15, -0.3, 9.47], [11.79, -6.83, 10.0], [13.08, -4.55, 9.46], [11.53, -2.39, 9.82], [13.26, -0.44, 9.54], [14.62, -6.72, 9.65], [1.04, -4.63, 9.59], [14.65, -2.53, 9.81], [7.37, -0.38, 9.63], [1.45, -3.86, 12.91], [7.47, -3.88, 12.82], [12.67, -4.34, 12.7], [4.44, -8.03, 13.08], [10.25, -8.33, 12.78], [0.36, -0.21, 12.83], [2.92, -1.78, 12.9], [8.0, -1.3, 12.88], [12.84, -1.35, 12.83], [6.01, -5.98, 12.9], [10.31, -5.57, 13.1], [-0.06, -6.02, 12.96], [3.61, -0.69, 13.91], [9.0, -0.44, 13.75], [14.0, -0.58, 13.75], [6.54, -4.71, 13.8], [11.43, -4.68, 13.77], [0.83, -4.99, 13.89], [-0.1, -4.18, 14.92], [5.27, -3.88, 14.38], [10.77, -3.32, 14.32], [2.48, -8.36, 14.77], [8.17, -7.59, 14.29], [13.15, -7.8, 14.39], [4.62, -1.42, 14.95], [9.68, -1.12, 15.05], [-0.39, -1.57, 14.9], [7.35, -5.27, 15.09], [12.14, -5.45, 15.01], [1.95, -5.79, 14.75], [0.11, -2.82, 15.77], [5.16, -2.8, 15.6], [10.29, -2.5, 15.63], [2.51, -7.01, 15.66], [7.79, -6.73, 15.62], [12.71, -6.82, 15.61], [1.65, -2.62, 16.22], [6.6, -2.59, 16.29], [11.61, -2.26, 16.52], [4.01, -6.72, 16.18], [9.1, -6.61, 16.54], [14.02, -6.5, 16.48], [4.12, -3.32, 16.72], [9.16, -3.22, 16.53], [14.13, -2.94, 17.09], [6.57, -7.38, 16.46], [11.6, -7.51, 16.55], [1.56, -7.27, 16.94], [2.69, -3.0, 17.4], [7.76, -3.04, 17.33], [12.62, -2.85, 17.63], [5.17, -7.13, 17.25], [10.27, -7.26, 17.43], [0.12, -7.07, 17.6], [2.18, -4.32, 18.18], [7.39, -4.42, 18.08], [12.2, -4.34, 18.08], [4.78, -8.51, 18.02], [9.84, -8.68, 18.04], [14.46, -8.47, 18.16], [2.82, -1.76, 18.44], [7.88, -1.89, 18.46], [12.66, -1.85, 18.9], [5.3, -5.94, 18.34], [10.56, -6.27, 18.68], [0.21, -6.0, 18.8], [3.8, -0.69, 19.16], [8.85, -0.82, 19.18], [13.65, -0.68, 19.39], [6.31, -4.98, 19.16], [11.36, -5.01, 19.27], [1.25, -4.89, 19.37], [0.38, -3.69, 20.01], [5.54, -3.73, 19.82], [10.37, -3.9, 19.86], [2.94, -7.93, 19.8], [8.01, -8.06, 19.82], [12.72, -8.0, 20.08], [4.61, -1.41, 20.35], [9.71, -1.47, 20.37], [-0.21, -1.2, 20.49], [6.98, -5.79, 20.36], [12.33, -5.47, 20.48], [2.12, -5.57, 20.54], [8.8, -2.55, 9.61], [3.92, -0.4, 9.77], [1.34, -0.41, 9.69], [13.39, -5.87, 11.75], [10.09, -6.69, 11.8], [0.87, -7.26, 11.77], [13.08, -2.81, 11.69], [7.46, -2.52, 11.74], [2.71, -4.89, 11.46], [5.64, -0.54, 11.46], [1.36, -2.36, 11.84], [4.54, -4.58, 9.84], [10.15, -2.93, 10.8]], "top_of_the_easiest_route_A": [[2.06, -0.82, 23.58], [3.82, -7.45, 23.64], [2.19, -5.2, 23.88], [3.66, -2.78, 23.63], [5.43, -0.89, 23.56], [6.61, -6.88, 23.72], [4.87, -5.05, 23.5], [6.68, -3.21, 23.64], [8.08, -0.75, 23.67], [9.74, -7.26, 23.38], [8.36, -5.07, 23.51], [9.58, -2.79, 23.76], [11.22, -0.86, 23.61], [12.68, -7.21, 23.81], [11.17, -5.09, 23.8], [12.56, -3.02, 23.34], [14.09, -0.95, 23.8], [0.52, -7.18, 23.4], [14.11, -5.05, 23.71], [0.78, -3.08, 23.68], [0.29, -2.57, 21.15], [5.18, -2.75, 21.06], [10.23, -2.83, 21.06], [2.67, -6.99, 21.08], [7.71, -7.05, 21.05], [12.63, -6.87, 21.21], [1.59, -2.43, 22.08], [6.38, -2.33, 22.07], [11.56, -2.48, 21.91], [3.97, -6.7, 22.0], [8.97, -6.5, 21.9], [13.91, -6.81, 22.22], [4.13, -3.53, 22.04], [9.16, -3.43, 22.13], [14.15, -3.05, 22.34], [6.81, -7.83, 22.19], [11.47, -7.27, 22.32], [1.57, -7.72, 22.04], [2.67, -6.61, 1.06], [4.28, -4.55, 1.31], [2.7, -2.5, 1.18], [4.18, -0.38, 1.16], [5.65, -6.7, 1.18], [7.15, -4.59, 1.16], [5.67, -2.47, 1.14], [7.13, -0.36, 1.26], [8.67, -6.71, 1.1], [10.07, -4.56, 1.24], [8.61, -2.46, 1.18], [10.16, -0.38, 1.2], [11.58, -6.67, 1.18], [13.18, -4.61, 1.29], [11.68, -2.52, 1.11], [13.05, -0.32, 1.27], [14.67, -6.73, 1.2], [1.1, -4.53, 1.32], [14.57, -2.42, 1.14], [1.27, -0.37, 1.26], [2.69, -4.58, 3.34], [4.2, -2.48, 3.32], [2.72, -0.37, 3.32], [4.17, -6.68, 3.32], [5.69, -4.59, 3.34], [7.13, -2.46, 3.31], [5.65, -0.35, 3.32], [7.18, -6.7, 3.29], [8.63, -4.57, 3.28], [10.16, -2.47, 3.27], [8.66, -0.37, 3.32], [10.11, -6.68, 3.31], [11.63, -4.58, 3.3], [13.12, -2.46, 3.31], [11.61, -0.35, 3.31], [13.13, -6.69, 3.3], [14.62, -4.58, 3.36], [1.2, -2.46, 3.31], [14.63, -0.36, 3.3], [1.23, -6.7, 3.33], [2.7, -2.45, 5.47], [4.23, -0.36, 5.43], [2.69, -6.72, 5.48], [4.14, -4.58, 5.41], [5.67, -2.49, 5.47], [7.13, -0.35, 5.42], [5.67, -6.66, 5.47], [7.2, -4.57, 5.39], [8.66, -2.45, 5.39], [10.15, -0.34, 5.42], [8.65, -6.68, 5.43], [10.14, -4.56, 5.37], [11.64, -2.45, 5.4], [13.14, -0.34, 5.38], [11.63, -6.67, 5.4], [13.11, -4.57, 5.41], [14.62, -2.46, 5.42], [1.17, -0.36, 5.4], [14.63, -6.68, 5.43], [1.24, -4.57, 5.45], [2.65, -0.36, 7.55], [4.17, -6.7, 7.58], [2.77, -4.59, 7.7], [4.18, -2.47, 7.57], [5.61, -0.36, 7.69], [7.19, -6.7, 7.55], [5.69, -4.59, 7.52], [7.2, -2.41, 7.48], [8.65, -0.31, 7.52], [10.18, -6.65, 7.54], [8.63, -4.56, 7.53], [10.16, -2.42, 7.48], [11.71, -0.33, 7.48], [13.11, -6.66, 7.51], [11.61, -4.54, 7.47], [13.15, -2.44, 7.54], [14.65, -0.34, 7.57], [1.2, -6.65, 7.55], [14.62, -4.57, 7.5], [1.16, -2.49, 7.52], [2.65, -6.63, 9.84], [4.43, -6.64, 11.95], [2.59, -2.56, 9.68], [4.05, -2.55, 11.65], [5.72, -6.73, 9.69], [7.18, -5.94, 11.6], [5.78, -2.35, 9.68], [10.16, -1.85, 11.49], [8.74, -6.57, 9.82], [10.18, -4.43, 9.51], [7.05, -4.46, 9.57], [10.22, -0.24, 9.41], [11.72, -6.65, 9.82], [13.09, -4.5, 9.44], [11.64, -2.39, 9.7], [13.14, -0.35, 9.67], [14.58, -6.69, 9.67], [1.0, -4.57, 9.62], [14.63, -2.45, 9.79], [7.4, -0.26, 9.71], [1.36, -3.82, 12.84], [7.47, -4.27, 12.66], [12.58, -4.51, 12.65], [4.43, -8.08, 13.04], [9.94, -8.83, 12.66], [0.41, -0.44, 12.79], [2.92, -1.81, 12.97], [7.76, -1.7, 13.24], [13.09, -1.83, 13.16], [5.9, -6.04, 12.98], [10.45, -6.05, 13.18], [-0.03, -6.09, 12.98], [3.63, -0.7, 13.94], [8.82, -0.7, 13.87], [14.06, -0.77, 13.83], [6.51, -4.82, 13.88], [11.42, -4.93, 13.77], [0.82, -4.96, 13.86], [-0.09, -4.11, 14.89], [5.38, -3.82, 14.42], [10.6, -3.62, 14.28], [2.51, -8.31, 14.76], [8.11, -7.78, 14.37], [13.19, -7.92, 14.33], [4.65, -1.4, 15.0], [9.7, -1.3, 15.09], [-0.15, -1.42, 15.14], [7.4, -5.36, 15.1], [12.22, -5.54, 15.03], [1.98, -5.73, 14.74], [0.22, -2.82, 15.82], [5.25, -2.74, 15.64], [10.33, -2.7, 15.6], [2.56, -6.95, 15.64], [7.83, -6.82, 15.66], [12.8, -6.94, 15.57], [1.78, -2.76, 16.22], [6.72, -2.55, 16.28], [11.73, -2.45, 16.37], [4.08, -6.69, 16.14], [9.19, -6.69, 16.5], [14.13, -6.6, 16.39], [4.26, -3.3, 16.8], [9.25, -3.34, 16.63], [14.25, -3.0, 17.15], [6.61, -7.39, 16.55], [11.7, -7.59, 16.57], [1.67, -7.22, 16.96], [2.8, -3.04, 17.44], [7.83, -3.06, 17.36], [12.71, -2.88, 17.59], [5.18, -7.13, 17.26], [10.36, -7.3, 17.42], [0.19, -7.06, 17.58], [2.3, -4.34, 18.25], [7.38, -4.44, 18.09], [12.28, -4.34, 18.12], [4.77, -8.5, 18.01], [9.9, -8.7, 18.06], [14.56, -8.45, 18.19], [2.83, -1.77, 18.45], [7.94, -1.91, 18.49], [12.67, -1.79, 18.78], [5.28, -5.94, 18.36], [10.61, -6.25, 18.64], [0.24, -5.94, 18.74], [3.8, -0.69, 19.16], [8.89, -0.82, 19.2], [13.66, -0.66, 19.36], [6.3, -4.98, 19.17], [11.38, -5.0, 19.27], [1.28, -4.88, 19.37], [0.41, -3.67, 19.99], [5.54, -3.72, 19.82], [10.37, -3.89, 19.84], [2.94, -7.93, 19.8], [8.02, -8.05, 19.81], [12.73, -7.98, 20.06], [4.62, -1.4, 20.36], [9.72, -1.45, 20.41], [-0.25, -1.22, 20.49], [6.97, -5.79, 20.37], [12.32, -5.46, 20.51], [2.1, -5.57, 20.56], [8.68, -2.42, 9.64], [3.89, -0.34, 9.78], [1.3, -0.38, 9.68], [13.38, -5.92, 11.72], [10.27, -7.17, 11.84], [0.83, -7.33, 11.79], [12.96, -2.82, 11.73], [7.42, -2.66, 11.78], [2.69, -4.84, 11.47], [5.6, -0.6, 11.46], [1.28, -2.17, 11.93], [4.51, -4.52, 9.78], [9.86, -5.72, 10.72]]}, "notes_on_the_results": {"doubts": ["For H as an interstitial, at the interface: its lowest form also has Al and O of the clean cell over 0.7 Å from any site, as when the guest pushes an atom aside or takes its place, or the other material flexes. Its routes don't pass that form, so its barriers assume equilibrium between the forms, and leaving it may take more.", "For H as an interstitial, at the interface: in r²SCAN, the cell without the defect is magnetic, which may be an artefact.", "For H as an interstitial, at the interface: the final single point at its lowest form is magnetic, which lowers it by 0.12 eV in r²SCAN, and it wasn't relaxed in that state.", "For H as an interstitial, at the interface: the final single point at its highest point along [001] is magnetic, which lowers it by 0.10 eV in r²SCAN, and it wasn't relaxed in that state.", "For H as an interstitial, at the interface: the final single point at its highest point along [1-10] is magnetic, which lowers it by 0.14 eV in r²SCAN, and it wasn't relaxed in that state."]}, "run_times": ["search for forms and paths on the learned potential PET-MAD (235 atoms): 18,733 s on 16 vCPUs (AMD EPYC).", "r²SCAN relaxations of forms, paths and saddles in the DFT code, 53 runs (235 atoms): 152 to 2,604 s each on 16 vCPUs (AMD EPYC, AMD EPYC 9755, Intel Xeon, Intel Xeon 6975P-C, Intel Xeon Platinum 8488C).", "search for forms and paths on the learned potential PET-MAD, 13 runs (129 to 235 atoms): 3 to 1,008 s each on 8 vCPUs (AMD EPYC, Intel Xeon).", "r²SCAN single point, with a search for lower electronic states, in the DFT code, 24 runs (129 to 235 atoms): 36 to 290 s each on one H100.", "PBEsol stresses of the perfect crystal, for its lattice, in the DFT code (2 atoms): 5 s on 16 vCPUs (AMD EPYC).", "PBEsol single point, with a search for lower electronic states, in the DFT code, 8 runs (129 to 235 atoms): 24 to 36 s each on one H100.", "RPBE stresses of the perfect crystal, for its lattice, in the DFT code (2 atoms): 5 s on 16 vCPUs (AMD EPYC).", "RPBE single point, with a search for lower electronic states, in the DFT code, 8 runs (129 to 235 atoms): 25 to 64 s each on one H100.", "r²SCAN relaxations of forms, paths and saddles in the DFT code, 4 runs (129 atoms): 216 to 2,940 s each on 8 vCPUs (AMD EPYC, Intel Xeon).", "r²SCAN single point, with a search for lower electronic states, in the DFT code (128 atoms): 397 s on 16 vCPUs (AMD EPYC).", "PBEsol single point, with a search for lower electronic states, in the DFT code (128 atoms): 121 s on 16 vCPUs (AMD EPYC).", "RPBE single point, with a search for lower electronic states, in the DFT code (128 atoms): 146 s on 16 vCPUs (AMD EPYC)."]}